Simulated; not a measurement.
{"property": "segregation of a dopant, solute or vacancy to a planar fault", "host": "Ag", "host_structure": "fcc", "fault": "top of the slip by 1/6[1 1 -2] on (1 1 1)", "guest": "Bi on a site of Ag", "series": ["Guests on sites of Ag at the top of the slip by 1/6[1 1 -2] on (1 1 1) in fcc Ag"], "definition": "A segregation energy is that of the cell with the guest at a site, less that with it at the reference, 10.7 Å from the fault's middle. A negative one means that the fault binds the guest. The crystal has slipped by 0.52 of the vector, where its energy is highest, so a negative one lowers the barrier to slip.", "method": "r²SCAN, with plane waves and PAW, in a fixed periodic cell of 108 sites, in which the faults lie 21 Å apart and the guest 10.1 Å from its images. The learned potential PET-MAD, which knows no charge, relaxed 15 starts, with the guest or its neighbours pushed off each site. r²SCAN relaxed every atom, from each ideal site, keeping each start's symmetry, with each atomic plane's centre held sideways. The plane waves faded out smoothly about a cutoff of 420 eV, with Gaussian smearing of 0.2 eV, and energies are taken to zero width. It was relaxed on 4×4×1 k-points, and its energy is on 6×6×2. The DFT code's search for lower electronic states ran on each final structure, on the coarser mesh, and included magnetic ones. PBEsol and RPBE repeated the main sites as single points on r²SCAN's structures, at 330 and 330 eV. The structures were scaled by 0.988 for PBEsol and 1.026 for RPBE, which brings the pure host to that functional's own volume. There is no spin–orbit coupling, and no vibration or temperature. Neighbours are listed out to 3.54 Å, or to 1.22 times the nearest one's distance if that is more.", "known_errors": "These segregation energies haven't been checked against measurements. Wider or longer cells, or denser k-meshes, moved the energies of ten substitutional solutes in nonmagnetic elemental metals by 0.005 eV (5%) on average, and at most by 0.02. Larger cells weren't tried in compounds. A search with three times the starts and no symmetry changed one of 13 cases drawn at random, none of them an interstitial, by over 0.01 eV. That was Ni in TiN, by 0.06, which can leave its site in several directions. A metal's expansion is an estimate, corrected by the finer mesh's stress and a guessed stiffness, and can differ by 0.05 Å from its relaxed structure's.", "segregation_energy_on_the_site_nearest_the_fault's_middle_eV": {"r2SCAN": -0.105, "PBEsol": -0.126, "RPBE": -0.08}, "agreement": "The methods agree on the sign. They span 0.046, or 44% of their mean size.", "sites": [{"height_ang": -1.22, "segregation_energy_eV": {"r2SCAN": -0.105, "PBEsol": -0.126, "RPBE": -0.08}, "r2SCAN": {"without_the_guest": {"neighbours_ang": "2 Ag at 2.839, 9 Ag at 2.904, 1 Ag at 3.479, 1 Ag at 3.527", "bader_charge_e": 0.0}, "neighbours_ang": "2 Ag at 2.936, 2 Ag at 2.962, 2 Ag at 2.991, 2 Ag at 2.999, 1 Ag at 3.019, 2 Ag at 3.025, 1 Ag at 3.476, 1 Ag at 3.536", "move_off_the_site_ang": 0.04, "bader_charge_e": 0.17, "segregation_on_the_coarser_mesh_eV": -0.104}}, {"height_ang": -3.59, "segregation_energy_eV": {"r2SCAN": -0.009, "PBEsol": -0.02, "RPBE": -0.004}, "r2SCAN": {"without_the_guest": {"neighbours_ang": "12 Ag at 2.903", "bader_charge_e": 0.0}, "neighbours_ang": "6 Ag at 2.979, 4 Ag at 3.006, 2 Ag at 3.009", "move_off_the_site_ang": 0.01, "bader_charge_e": 0.18, "segregation_on_the_coarser_mesh_eV": 0.0}}, {"height_ang": -5.96, "segregation_energy_eV": {"r2SCAN": 0.002}, "r2SCAN": {"without_the_guest": {"neighbours_ang": "12 Ag at 2.903", "bader_charge_e": 0.0}, "neighbours_ang": "6 Ag at 2.979, 6 Ag at 3.004", "move_off_the_site_ang": 0.0, "bader_charge_e": 0.18, "segregation_on_the_coarser_mesh_eV": 0.007}}, {"height_ang": -8.33, "segregation_energy_eV": {"r2SCAN": 0.002}, "r2SCAN": {"without_the_guest": {"neighbours_ang": "12 Ag at 2.903", "bader_charge_e": 0.0}, "neighbours_ang": "6 Ag at 2.979, 6 Ag at 3.004", "move_off_the_site_ang": 0.0, "bader_charge_e": 0.18, "segregation_on_the_coarser_mesh_eV": 0.003}}, {"height_ang": -10.7, "role": "the reference", "stands_at_eV": 0.0, "r2SCAN": {"without_the_guest": {"neighbours_ang": "12 Ag at 2.903", "bader_charge_e": 0.0}, "neighbours_ang": "6 Ag at 2.979, 6 Ag at 3.003", "move_off_the_site_ang": 0.0, "bader_charge_e": 0.18}}], "change_in_the_fault's_energy_for_each_percent_of_those_sites_mJ_per_m2": {"about": "It's an estimate for dilute guests spread at random, with no segregation. One part sums the energies on the 6 atomic planes of Ag nearest the fault, and is uncertain by about 0.7, from the reference alone. The other is from the fault's own stress, as each per cent changes the lattice by +0.243%, taken as alike along all axes.", "r2SCAN": -3.1, "its_parts": {"from_the_sites": -4.9, "from_the_lattice": 1.8}}, "relaxation_volume_at_the_reference_from_the_cell's_pressure_r2SCAN_ang3": 12.7, "clean_fault_r2SCAN": {"energy_mJ_per_m2": 103, "expansion_along_the_normal_ang": 0.07, "volume_for_each_site_ang3": 17.36}, "perfect_crystal_r2SCAN": {"space_group": "Fm-3m (225)", "unstrained_cell_to_which_the_indices_refer": {"a_ang": 4.105, "b_ang": 4.105, "c_ang": 4.105, "alpha": 90.0, "beta": 90.0, "gamma": 90.0}, "bulk_modulus_at_fixed_shape_and_sites_GPa": 103}, "structures_r2SCAN": {"about": "The atoms are those nearest the guest, in Å from it, with z along the fault's normal.", "cell_ang": [[8.708, -5.028, 0.0], [0.0, 10.055, 0.0], [0.755, 0.436, 21.407]], "at_a_height_of_-1.22_ang": ["Bi 0.000 0.000 0.000", "Ag 0.783 -1.279 2.524", "Ag -0.716 1.318 2.524", "Ag 1.495 -2.557 -0.025", "Ag -1.467 2.573 -0.025", "Ag -1.510 -2.582 -0.048", "Ag -2.991 -0.017 -0.048", "Ag 1.509 2.591 -0.049", "Ag 2.998 0.011 -0.049", "Ag -1.482 -0.856 -2.487", "Ag 1.494 -0.853 -2.489", "Ag 0.009 1.720 -2.489", "Ag -2.154 -1.244 2.429", "Ag 2.227 1.286 2.427", "Ag 0.007 -3.342 -2.423", "Ag -2.891 1.677 -2.423", "Ag 2.905 1.677 -2.437", "Ag -0.689 -3.755 2.412", "Ag -3.597 1.281 2.412", "Ag 3.665 -1.236 2.415", "Ag 0.761 3.792 2.415", "Ag -0.699 -0.403 4.818", "Ag 2.218 -3.763 2.427", "Ag -2.150 3.802 2.427", "Ag 0.010 -5.017 -0.040", "Ag -4.340 2.517 -0.040", "Ag 4.352 2.513 -0.053", "Ag 2.919 -3.351 -2.424", "Ag -1.442 4.203 -2.424", "Ag -4.365 -0.842 -2.437"], "at_the_reference": ["Bi 0.000 0.000 0.000", "Ag 1.489 -2.579 0.000", "Ag -1.489 2.579 0.000", "Ag 1.489 2.580 0.001", "Ag 2.979 0.000 0.001", "Ag -1.489 -2.580 -0.001", "Ag -2.979 0.000 -0.001", "Ag -0.001 -1.724 2.459", "Ag 1.493 -0.861 -2.459", "Ag -1.493 0.861 2.459", "Ag 0.001 1.724 -2.459", "Ag 1.492 0.862 2.460", "Ag -1.492 -0.862 -2.460", "Ag 2.900 1.675 -2.389", "Ag -2.900 -1.675 2.389", "Ag 0.000 -3.349 -2.389", "Ag 2.900 -1.675 2.389", "Ag -2.900 1.675 -2.389", "Ag 0.000 3.349 2.389", "Ag 4.354 2.514 0.000", "Ag 0.000 5.028 0.000", "Ag -4.354 2.514 0.000", "Ag 2.915 3.358 2.388", "Ag -4.366 -0.846 -2.388", "Ag 4.366 0.846 2.388", "Ag -2.915 -3.358 -2.388", "Ag 1.452 -4.204 2.387", "Ag 2.915 -3.360 -2.387", "Ag -2.915 3.360 2.387", "Ag -1.452 4.204 -2.387"]}, "run_times": ["r²SCAN relaxation of the perfect crystal, in the DFT code (1 atoms): 11 s on 8 vCPUs (AMD EPYC).", "r²SCAN single points of the perfect crystal, in the DFT code (9 atoms): 43 s on 8 vCPUs (AMD EPYC).", "r²SCAN relaxations and single points along a slip, in the DFT code, 2 runs (9 atoms): 97 to 761 s each on 16 vCPUs (AMD EPYC).", "a search of a guest's sites and forms on the learned potential PET-MAD (108 atoms): 31 s on 16 vCPUs (Intel Xeon).", "r²SCAN runs of the wide cell without a guest, in the DFT code, 2 runs (108 atoms): 88 to 490 s each on 16 vCPUs (AMD EPYC, Intel Xeon 6975P-C).", "r²SCAN relaxation and single point of a guest at one site, in the DFT code, 5 runs (108 atoms): 1,066 to 1,987 s each on 16 vCPUs (AMD EPYC 9755, Intel Xeon, Intel Xeon 6975P-C).", "PBEsol search for the perfect crystal's volume, in the DFT code (1 atoms): 5 s on 8 vCPUs (AMD EPYC).", "PBEsol single points on r²SCAN's structures, in the DFT code, 3 runs (108 atoms): 457 to 573 s each on 16 vCPUs (Intel Xeon 6975P-C).", "RPBE search for the perfect crystal's volume, in the DFT code (1 atoms): 6 s on 8 vCPUs (AMD EPYC).", "RPBE single points on r²SCAN's structures, in the DFT code, 3 runs (108 atoms): 680 to 1,276 s each on 16 vCPUs (AMD EPYC 9755, Intel Xeon, Intel Xeon Platinum 8488C)."]}